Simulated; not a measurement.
{"property": "nucleation of a metal on a surface: a small cluster, flat against heaped", "metal": "Sb", "atoms": 4, "substrate": "bare wurtzite ZnO(10-10)", "series": ["Sb clusters on bare wurtzite ZnO(10-10), by the number of atoms", "Clusters of 4 atoms on bare wurtzite ZnO(10-10), by the metal", "Clusters of 4 Sb atoms, by the substrate"], "slab": "The slab was cut from the bulk crystal, with 4 bilayers, of which the lowest 2 are held. Its back is bare and relaxed. Its cell has 128 atoms.", "method": "Plane-wave PAW DFT, with a dipole correction, a 2×2 k-mesh shifted off Γ and 0.03 eV of Gaussian smearing, from which the energies are extrapolated to none. r²SCAN+rVV10 (cutoff 570 eV) chose the structures. PBEsol (510 eV) and rev-vdW-DF2 (510 eV) relaxed those again wherever they give a value, with no wider search. All are on r²SCAN+rVV10's lattice. HSE06+D3(BJ) (510 eV) gives single points on r²SCAN+rVV10's structures. In the DFT code each final energy had a search for lower electronic states with collinear spins, which doesn't try every magnetic order. There is no spin–orbit, zero-point or thermal term, and no vibrations were calculated. The free atom is in each method's lowest state, which needn't be the real atom's.", "search": "The learned potentials PET-MAD-S v1.6.0 and PET-OMat-S v1.0.0 (with D3) and a third one relaxed 450 random, grown and altered starts, and any that split or came within 4.3 Å of its periodic image was dropped. r²SCAN+rVV10 at 450 eV on a 1×1 k-mesh shifted off Γ began to relax 20 of their low structures, and went on with 8, of which 4 had the full settings. A potential also chose some of the relaxations' steps, but every structure here ends on DFT's own forces (at most 0.06 eV/Å, or 0.08 in the other relaxed methods).", "definitions": "A cluster is heaped if an atom sits on top of others, or stands over 1.2 Å above one and clearly further from the slab, so an upright one counts. Any other is called flat, and can be tilted, puckered or even three-dimensional. Either may be a saddle. One under which a bond of the slab has parted counts apart, as reacted. Reactions, alloying and defects weren't searched for. But for their difference, the energies are of the lower of flat and heaped, and a positive binding is a gain.", "known_errors": "This method missed our own marks against measurements. In r²SCAN+rVV10, dimers' binding on metals had a median error of 47% (0.09 eV; always guessing the measured median gives 34%), too strong in 6 of 14, with the right sign in 10 of 11 changes over 0.1 eV. Lone atoms' binding, nearly all on metals, had a median error of 26% (0.53 eV; always guessing the measured median gives 15%), too strong in 21 of 26, with the right sign in 48 of 62 changes over 0.1 eV. Whether the flat cluster of six is the lower gave the observed wetting in 50 of 59 pairs, and wrongly said 'wets' in 9 and 'does not wet' in 0, while guessing that metals alone are wetted gets 50. No nitride, silica or passivated face was among these. A search of twice the effort from another seed, on 25 random pairs of this sort, ended over 0.1 eV lower for 8 of 129 structures and as much higher for 1 (by at most 1.2 eV, or 11% of that one's binding against free atoms). It found 6 forms that the first hadn't, and missed 3. With a denser mesh (and a metal one layer thicker) or a wider sheet, the binding per atom of 12 clusters of four against free atoms moved by at most 0.09 eV (2%). Heaped less flat moved by at most 0.11 eV (10% of its mean size), but for one case whose new search missed the lowest heap, by 2.0 eV.", "note": "Its flat form's atoms differ in height by 1.0 Å, so that form isn't a level layer.", "energies_eV": {"heaped less flat, for the whole cluster (positive if flat is lower)": {"r²SCAN+rVV10": 0.36, "PBEsol": 0.2, "rev-vdW-DF2": 0.32, "HSE06+D3(BJ)": 0.46}, "binding per atom, against lone adatoms": {"r²SCAN+rVV10": 0.97, "PBEsol": 1.12, "rev-vdW-DF2": 0.96, "HSE06+D3(BJ)": 1.05}, "binding of the last atom, against a lone adatom": {"r²SCAN+rVV10": 1.39, "PBEsol": 1.55, "rev-vdW-DF2": 1.34}, "binding per atom, against free atoms": {"r²SCAN+rVV10": 2.78, "PBEsol": 2.96, "rev-vdW-DF2": 2.88, "HSE06+D3(BJ)": 2.92}, "binding against two clusters, of 2 and 2 atoms": {"r²SCAN+rVV10": 0.76, "PBEsol": 0.7, "rev-vdW-DF2": 0.56, "HSE06+D3(BJ)": 0.92}}, "agreement_on_the_sign": {"heaped less flat, for the whole cluster (positive if flat is lower)": "all 4 methods agree", "binding per atom, against lone adatoms": "all 4 methods agree"}, "structures_in_r²SCAN+rVV10": {"surface_cell_ang": [[12.9, 0.0], [0.0, 10.39]], "flat": {"shape": "planar", "raised_atoms": 0, "distances_between_neighbours_ang": [2.85, 2.85, 2.92, 2.93], "each_atom's_nearest_in_the_slab_ang": ["Zn 2.63", "O 2.05", "O 2.05", "Zn 2.63"], "heights_over_the_clean_slab's_highest_atom_but_H_ang": [2.8, 1.81, 1.81, 2.79], "largest_move_of_a_slab_atom_but_H_ang": 0.59, "bader_charge_e": 0.72, "atoms'_Hirshfeld_moments_muB": [0.0, 0.0, 0.0, 0.0], "moment_of_the_cell_muB": 0.0, "highest_filled_and_lowest_empty_level_on_the_mesh_from_the_vacuum_eV": [-5.27, -4.18], "binding_within_the_cluster_lifted_off_and_frozen_eV": 7.02, "binding_of_that_frozen_cluster_to_the_slab_eV": 4.08, "distance_to_its_periodic_image_ang": 7.8, "atoms_from_its_middle_ang": ["Sb 1.46 -1.34 0.49", "Sb 1.47 1.34 -0.49", "Sb -1.46 1.34 -0.49", "Sb -1.46 -1.34 0.49"], "nearest_slab_atoms_ang": ["O -1.58 0.60 -2.40", "O 1.58 0.60 -2.40", "Zn -1.59 -1.52 -2.13", "Zn 1.59 -1.53 -2.12", "Zn -1.61 3.87 -2.49", "Zn 1.62 3.87 -2.49", "Zn 0.00 1.15 -3.42", "Zn -3.30 1.15 -3.24", "Zn 3.30 1.15 -3.24"]}, "heaped": {"shape": "three-dimensional", "raised_atoms": 2, "distances_between_neighbours_ang": [2.82, 2.83, 2.85, 2.85, 2.85], "each_atom's_nearest_in_the_slab_ang": ["O 3.89", "O 3.88", "O 2.05", "Zn 2.57"], "heights_over_the_clean_slab's_highest_atom_but_H_ang": [3.62, 3.58, 1.76, 2.6], "largest_move_of_a_slab_atom_but_H_ang": 0.55, "bader_charge_e": 0.47, "atoms'_Hirshfeld_moments_muB": [0.0, 0.0, 0.0, 0.0], "moment_of_the_cell_muB": 0.0, "highest_filled_and_lowest_empty_level_on_the_mesh_from_the_vacuum_eV": [-5.32, -3.92], "binding_within_the_cluster_lifted_off_and_frozen_eV": 7.68, "binding_of_that_frozen_cluster_to_the_slab_eV": 3.07, "distance_to_its_periodic_image_ang": 6.6, "atoms_from_its_middle_ang": ["Sb -1.42 0.16 0.72", "Sb 1.43 0.17 0.69", "Sb -0.02 1.76 -1.13", "Sb 0.01 -2.09 -0.29"], "nearest_slab_atoms_ang": ["O -0.02 0.68 -2.87", "Zn -0.02 -1.37 -2.75", "Zn -0.02 3.95 -2.99", "Zn 1.66 1.26 -3.83", "Zn -1.70 1.26 -3.84"]}}, "states_in_HSE06+D3(BJ)": {"flat": {"moment_of_the_cell_muB": 0.0, "highest_filled_and_lowest_empty_level_on_the_mesh_from_the_vacuum_eV": [-5.5, -3.8]}, "heaped": {"moment_of_the_cell_muB": 0.0, "highest_filled_and_lowest_empty_level_on_the_mesh_from_the_vacuum_eV": [-5.57, -3.53]}, "clean slab": {"band_edges_from_the_vacuum_on_a_2x2_mesh_through_Gamma_eV": [-6.7, -4.17]}, "D3's_part_of_heaped_less_flat_which_can_jump_with_coordination_eV": 0.29}, "lone_adatom": {"binding_against_the_free_atom_eV": {"r²SCAN+rVV10": 1.81, "PBEsol": 1.85, "rev-vdW-DF2": 1.92, "HSE06+D3(BJ)": 1.87}, "in_r²SCAN+rVV10": {"each_atom's_nearest_in_the_slab_ang": ["O 2.11"], "heights_over_the_clean_slab's_highest_atom_but_H_ang": [1.84], "largest_move_of_a_slab_atom_but_H_ang": 0.61, "bader_charge_e": 0.36, "atoms'_Hirshfeld_moments_muB": [0.8], "moment_of_the_cell_muB": 1.0, "highest_filled_and_lowest_empty_level_on_the_mesh_from_the_vacuum_eV": [-5.28, -4.12]}}, "free_atom's_unpaired_electrons": {"r²SCAN+rVV10": 3.0, "PBEsol": 3.0, "rev-vdW-DF2": 3.0, "HSE06+D3(BJ)": 3.0}, "clean_slab_in_r²SCAN+rVV10": {"band_edges_from_the_vacuum_on_a_2x2_mesh_through_Gamma_eV": [-5.91, -4.65]}, "other_runs": "Those of the lone adatom, the clean slab and the other references are in this pair's record of two atoms, and each smaller cluster's in its own.", "run_times": ["relaxations with a learned potential, and not DFT, 5 runs (132 atoms): 1 to 14 s each on one shared H100.", "search for a cluster's structures on the learned potential PET-MAD-S v1.6.0 (132 atoms): 587 s on 8 vCPUs (AMD EPYC).", "search for a cluster's structures on the learned potential PET-OMat-S v1.0.0 (132 atoms): 375 s on 8 vCPUs (AMD EPYC).", "r²SCAN+rVV10 points of a first look at a cluster, in the DFT code, 8 runs (132 atoms): 120 to 482 s each on 8 vCPUs (AMD EPYC, Intel Xeon).", "r²SCAN+rVV10 points of a first look at a cluster (first steps chosen on PET-MAD-S v1.6.0, corrected to them), in the DFT code, 7 runs (132 atoms): 161 to 644 s each on 8 vCPUs (AMD EPYC, Intel Xeon).", "r²SCAN+rVV10 points of a first look at a cluster (first steps chosen on PET-OMat-S v1.0.0, corrected to them), in the DFT code, 5 runs (132 atoms): 162 to 465 s each on 8 vCPUs (AMD EPYC, Intel Xeon).", "r²SCAN+rVV10 points that relax a cluster, in the DFT code, 4 runs (132 atoms): 33 to 124 s each on 8 vCPUs (AMD EPYC, Intel Xeon).", "r²SCAN+rVV10 points that relax a cluster (first steps chosen on PET-OMat-S v1.0.0, corrected to them), in the DFT code, 2 runs (132 atoms): 78 to 105 s each on 8 vCPUs (Intel Xeon).", "r²SCAN+rVV10 points that relax a cluster (first steps chosen on PET-MAD-S v1.6.0, corrected to them), in the DFT code, 2 runs (132 atoms): 43 to 138 s each on 8 vCPUs (AMD EPYC, Intel Xeon).", "r²SCAN+rVV10 points that relax a cluster, with the search for lower states, in the DFT code, 2 runs (132 atoms): 237 to 648 s each on 16 vCPUs (AMD EPYC, Intel Xeon).", "r²SCAN+rVV10 points that relax a cluster, with the search for lower states (first steps chosen on PET-OMat-S v1.0.0, corrected to them), in the DFT code (132 atoms): 459 s on 16 vCPUs (Intel Xeon).", "r²SCAN+rVV10 points that relax a cluster, with the search for lower states (first steps chosen on PET-MAD-S v1.6.0, corrected to them), in the DFT code (132 atoms): 380 s on 16 vCPUs (AMD EPYC).", "PBEsol points that relax a cluster, with the search for lower states (first steps chosen on PET-OMat-S v1.0.0, corrected to them), in the DFT code (132 atoms): 182 s on 16 vCPUs (AMD EPYC).", "rev-vdW-DF2 points that relax a cluster, with the search for lower states (first steps chosen on PET-OMat-S v1.0.0, corrected to them), in the DFT code (132 atoms): 282 s on 16 vCPUs (AMD EPYC).", "HSE06+D3(BJ) single point of a cluster on its slab, with the search for lower states, in the DFT code, 2 runs (132 atoms): 2,929 to 3,866 s each on 32 vCPUs (Intel Xeon).", "r²SCAN+rVV10 single points of a cluster lifted off its slab, with the search for lower states, in the DFT code, 2 runs (4 atoms): 98 to 120 s each on 8 vCPUs (AMD EPYC 9755).", "PBEsol points that relax a cluster, with the search for lower states, in the DFT code (132 atoms): 134 s on 16 vCPUs (AMD EPYC).", "rev-vdW-DF2 points that relax a cluster, with the search for lower states, in the DFT code (132 atoms): 533 s on 16 vCPUs (Intel Xeon)."]}